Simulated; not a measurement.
{"series": "Ordered monolayers: R–PO(OH)₂ → RPO₃* + H₂; bare Mo(110); 3.58 molecules per nm²", "what_changes": "the tail", "about": "These values are gathered from the members' own records, and the series may have further members that aren't given here. A pair of members is compared in the methods that have both. The methods disagree on it if two put it in opposite orders, each by more than any stated margin, and it's otherwise too close to tell if one is within that margin. Signs are counted likewise. A percentage is null where the mean size is within the margin. Agreement between methods doesn't show that they're right.", "quantities": [{"quantity": "the energy of the equation, per molecule, in eV", "methods_and_checks": ["Plane-wave PAW DFT in VASP 6.6.1, at 0 K with no vibrations. rev-vdW-DF2 relaxed the structures, and r²SCAN+rVV10, optB88-vdW and BEEF-vdW are single points on those. These calculations missed our marks against measured monolayers, as their changes of work function are off by 69 to 87%, mostly too negative, and their energies are unchecked. A second, harder search of 55 random layers found a packing over 0.1 eV lower for 3 of them, by up to 0.3 eV (16%). It moved their changes of work function, which depend strongly on the packing, by about 0.14 eV (12%) on average, and by up to 1.6 eV."], "members": [{"member": "R = butyl", "rev-vdW-DF2": -3.62, "r²SCAN+rVV10": -3.8, "optB88-vdW": -3.85, "BEEF-vdW": -3.23}, {"member": "R = phenyl", "rev-vdW-DF2": -3.65, "r²SCAN+rVV10": -3.86, "optB88-vdW": -3.87, "BEEF-vdW": -3.25}, {"member": "R = octyl", "rev-vdW-DF2": -3.92, "r²SCAN+rVV10": -4.13, "optB88-vdW": -4.29, "BEEF-vdW": -3.47}, {"member": "R = 1H,1H,2H,2H-perfluorodecyl", "rev-vdW-DF2": -3.97, "r²SCAN+rVV10": -4.31, "optB88-vdW": -4.55, "BEEF-vdW": -3.76}, {"member": "R = dodecyl", "rev-vdW-DF2": -4.26, "r²SCAN+rVV10": -4.47, "optB88-vdW": -4.77, "BEEF-vdW": -3.75}, {"member": "R = octadecyl", "rev-vdW-DF2": -4.78, "r²SCAN+rVV10": -4.99, "optB88-vdW": -5.51, "BEEF-vdW": -4.17}], "agreement": {"margin": 0.1, "all methods": {"on_each_member's_sign": {"agree": 6, "disagree": 0}, "on_each_pair's_order": {"agree": 12, "disagree": 0, "too_close_to_tell": 3}}, "r²SCAN+rVV10 against rev-vdW-DF2": {"on_each_member's_sign": {"agree": 6, "disagree": 0}, "on_each_pair's_order": {"agree": 13, "disagree": 0, "too_close_to_tell": 2}, "mean_difference": -0.227, "mean_absolute_difference_as_percent_of_the_mean_size": 5.6, "mean_absolute_difference_in_changes_between_members_as_percent_of_their_mean_size": 10.4}, "optB88-vdW against rev-vdW-DF2": {"on_each_member's_sign": {"agree": 6, "disagree": 0}, "on_each_pair's_order": {"agree": 13, "disagree": 0, "too_close_to_tell": 2}, "mean_difference": -0.44, "mean_absolute_difference_as_percent_of_the_mean_size": 10.9, "mean_absolute_difference_in_changes_between_members_as_percent_of_their_mean_size": 48.7}, "BEEF-vdW against rev-vdW-DF2": {"on_each_member's_sign": {"agree": 6, "disagree": 0}, "on_each_pair's_order": {"agree": 12, "disagree": 0, "too_close_to_tell": 3}, "mean_difference": 0.428, "mean_absolute_difference_as_percent_of_the_mean_size": 10.6, "mean_absolute_difference_in_changes_between_members_as_percent_of_their_mean_size": 31.4}}}, {"quantity": "the change of work function, in eV", "methods_and_checks": ["Plane-wave PAW DFT in VASP 6.6.1, at 0 K with no vibrations. rev-vdW-DF2 relaxed the structures, and r²SCAN+rVV10, optB88-vdW and BEEF-vdW are single points on those. These calculations missed our marks against measured monolayers, as their changes of work function are off by 69 to 87%, mostly too negative, and their energies are unchecked. A second, harder search of 55 random layers found a packing over 0.1 eV lower for 3 of them, by up to 0.3 eV (16%). It moved their changes of work function, which depend strongly on the packing, by about 0.14 eV (12%) on average, and by up to 1.6 eV."], "members": [{"member": "R = butyl", "rev-vdW-DF2": -1.88, "r²SCAN+rVV10": -1.93, "optB88-vdW": -1.83, "BEEF-vdW": -1.67}, {"member": "R = phenyl", "rev-vdW-DF2": -2.01, "r²SCAN+rVV10": -2.1, "optB88-vdW": -1.98, "BEEF-vdW": -1.82}, {"member": "R = octyl", "rev-vdW-DF2": -1.86, "r²SCAN+rVV10": -1.91, "optB88-vdW": -1.81, "BEEF-vdW": -1.65}, {"member": "R = 1H,1H,2H,2H-perfluorodecyl", "rev-vdW-DF2": -0.14, "r²SCAN+rVV10": -0.18, "optB88-vdW": -0.07, "BEEF-vdW": 0.1}, {"member": "R = dodecyl", "rev-vdW-DF2": -1.87, "r²SCAN+rVV10": -1.93, "optB88-vdW": -1.82, "BEEF-vdW": -1.66}, {"member": "R = octadecyl", "rev-vdW-DF2": -1.87, "r²SCAN+rVV10": -1.91, "optB88-vdW": -1.81, "BEEF-vdW": -1.66}], "agreement": {"margin": 0.3, "all methods": {"on_each_member's_sign": {"agree": 5, "disagree": 0, "too_close_to_tell": 1}, "on_each_pair's_order": {"agree": 5, "disagree": 0, "too_close_to_tell": 10}}, "r²SCAN+rVV10 against rev-vdW-DF2": {"on_each_member's_sign": {"agree": 5, "disagree": 0, "too_close_to_tell": 1}, "on_each_pair's_order": {"agree": 5, "disagree": 0, "too_close_to_tell": 10}, "mean_difference": -0.055, "mean_absolute_difference_as_percent_of_the_mean_size": 3.4, "mean_absolute_difference_in_changes_between_members_as_percent_of_their_mean_size": 3.3}, "optB88-vdW against rev-vdW-DF2": {"on_each_member's_sign": {"agree": 5, "disagree": 0, "too_close_to_tell": 1}, "on_each_pair's_order": {"agree": 5, "disagree": 0, "too_close_to_tell": 10}, "mean_difference": 0.0517, "mean_absolute_difference_as_percent_of_the_mean_size": 3.2, "mean_absolute_difference_in_changes_between_members_as_percent_of_their_mean_size": 2.4}, "BEEF-vdW against rev-vdW-DF2": {"on_each_member's_sign": {"agree": 5, "disagree": 0, "too_close_to_tell": 1}, "on_each_pair's_order": {"agree": 5, "disagree": 0, "too_close_to_tell": 10}, "mean_difference": 0.212, "mean_absolute_difference_as_percent_of_the_mean_size": 13.2, "mean_absolute_difference_in_changes_between_members_as_percent_of_their_mean_size": 2.7}}}]}